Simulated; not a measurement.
{"series": "The size of B on a site of Ga in crystals with a gap, at the charge 0", "what_changes": "the host", "about": "These values are gathered from the members' own records, and the series may have further members that aren't given here. A pair of members is compared in the methods that have both. The methods disagree on it if two put it in opposite orders, each by more than any stated margin, and it's otherwise too close to tell if one is within that margin. Signs are counted likewise. A percentage is null where the mean size is within the margin. Agreement between methods doesn't show that they're right.", "quantities": [{"quantity": "the relaxation volume, in Å³", "methods_and_checks": ["Plane-wave PAW DFT, from supercells' stresses, with each method on its own lattice. Against measurements, and as a share of their mean size, HSE06 missed the volumes of 12 dopants in Si, Ge, GaAs and diamond by 20% on average, the pressure shifts of 16 levels in Si, Ge, GaAs and InP by 19%, and the traceless dipoles of 6 defects in Si and diamond by 26%, with every clear sign right. Most of those levels' shifts are largely the band's own. No other host was checked, and so no oxide or nitride."], "members": [{"member": "wurtzite GaN", "HSE06": -13.5, "DD-r²SCAN": -13.0, "r²SCAN": -13.2}, {"member": "zinc-blende GaAs", "HSE06": -22.7, "DD-r²SCAN": -21.4, "r²SCAN": -21.5}], "agreement": {"margin": 0.7, "all methods": {"on_each_member's_sign": {"agree": 2, "disagree": 0}, "on_each_pair's_order": {"agree": 1, "disagree": 0}}, "DD-r²SCAN against HSE06": {"on_each_member's_sign": {"agree": 2, "disagree": 0}, "on_each_pair's_order": {"agree": 1, "disagree": 0}, "mean_difference": 0.9, "mean_absolute_difference_as_percent_of_the_mean_size": 5.0, "mean_absolute_difference_in_changes_between_members_as_percent_of_their_mean_size": 8.7}, "r²SCAN against HSE06": {"on_each_member's_sign": {"agree": 2, "disagree": 0}, "on_each_pair's_order": {"agree": 1, "disagree": 0}, "mean_difference": 0.75, "mean_absolute_difference_as_percent_of_the_mean_size": 4.1, "mean_absolute_difference_in_changes_between_members_as_percent_of_their_mean_size": 9.8}}}]}